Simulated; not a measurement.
{"formula": "FrIO3", "space_group": "R3m", "property": "band gap", "method": {"name": "HSE06, without phonons or spin–orbit coupling, but for the values that name the coupling", "program": "dft", "known_error": "In our tests on crystals other than halides to which it gave 4 to 6 eV, HSE06 missed 14 measured band gaps by 0.4 eV on average, nearly always too narrow, and 28 edges of absorption by as much, either way."}, "notes": ["The change that spin–orbit coupling makes to the gap is from HSE06 made self-consistent with it.", "Coordinates of k are in the reciprocal axes of the conventional cell.", "The remaining notes are on the crystal's structure and ground state.", "Nearly all the compounds of Fr from which the hull is built are copies of like elements' compounds, so a missing competing phase is likelier than usual."], "values": {"band_gap_eV": 4.43, "gap_type": "direct", "valence_top_at": "zone-boundary point k = (0, 1, 0.5)", "conduction_bottom_at": "zone-boundary point k = (0, 1, 0.5)", "least_direct_gap_eV": 4.43, "band_gap_with_spin_orbit_eV": 4.19, "least_direct_gap_with_spin_orbit_eV": 4.19}, "structure": {"cell": {"a": 6.752, "c": 8.242}, "sites": [["Fr", "3a", 0, 0, 0], ["I", "3a", 0, 0, 0.4815], ["O", "9b", 0.1376, 0.8624, 0.3804]], "relaxed_in": "r²SCAN", "starting_structure": "a guess, made by putting other elements into another crystal's structure, with its cell estimated from like compounds, by learned potentials and a fit to DFT's volumes"}, "ground_state": {"method": "r²SCAN", "program": "dft", "energy_above_hull_meV_per_atom": 0, "band_gap_eV": 3.61, "band_gap_with_spin_orbit_eV": 3.38, "magnetic_order": "none"}, "run_times": {"this_property": ["HSE06 single point with band energies, 2 runs (5 atoms, bands at 1 k-point): 9 s (54 k-points) and 10 s (32 k-points) on 16 vCPUs (Intel Xeon).", "HSE06+SOC single point with band energies (5 atoms, 32 k-points, bands at 1 k-point): 2.0 min on 16 vCPUs (Intel Xeon).", "Together these used 38 vCPU-minutes."]}}